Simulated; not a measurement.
{"series": "Adsorption of the methylchlorosilanes on Si(100)-(2×1), with one OH and one H on each dimer, and every OH on the same side of the row", "what_changes": "the number of Cl", "about": "These values are gathered from the members' own records, and the series may have further members that aren't given here. A pair of members is compared in the methods that have both. The methods disagree on it if two put it in opposite orders, each by more than any stated margin, and it's otherwise too close to tell if one is within that margin. Signs are counted likewise. A percentage is null where the mean size is within the margin. Agreement between methods doesn't show that they're right.", "quantities": [{"quantity": "adsorption energy, in eV", "methods_and_checks": ["Plane-wave PAW DFT, with one adsorbate in a periodic slab's cell. A learned potential proposed the poses, r²SCAN+rVV10 relaxed the best, and the other functionals took its lowest structure, which they relaxed again on metals and left as it was elsewhere, so another form may be lower in them. Each value is for the lowest structure found in which the adsorbate stays whole, counted from the clean slab and the free adsorbate, and is negative for binding. A member that reacted in every start, or in effect in its lowest structure, is missing. Reactions weren't searched for and no barrier was calculated, so a member with no remark on a lower product may be only metastable too. Members can also differ in their cell, as each one's coverage shows, and unlike surfaces in their slab's thickness and in how fully they're ended."], "members": [{"member": "SiMe4", "note": "0.8 per nm²; no bond to the surface; counted from a metastable form of the clean slab; its class is unchecked against measurements", "r²SCAN+rVV10": -0.39, "rev-vdW-DF2": -0.36, "RPBE-D3": -0.4, "HSE06-D3": -0.45, "ωB97M-V": -0.43}, {"member": "SiMe3Cl", "note": "0.8 per nm²; hydrogen-bonded; counted from a metastable form of the clean slab; its class is unchecked against measurements", "r²SCAN+rVV10": -0.47, "rev-vdW-DF2": -0.46, "RPBE-D3": -0.46, "HSE06-D3": -0.53, "ωB97M-V": -0.49}, {"member": "SiMe2Cl2", "note": "0.8 per nm²; hydrogen-bonded; counted from a metastable form of the clean slab; its class is unchecked against measurements", "r²SCAN+rVV10": -0.44, "rev-vdW-DF2": -0.43, "RPBE-D3": -0.41, "HSE06-D3": -0.5, "ωB97M-V": -0.48}, {"member": "SiMeCl3", "note": "0.8 per nm²; hydrogen-bonded; counted from another form of the clean slab, 0.85 eV below its first in r²SCAN+rVV10; its class is unchecked against measurements; its own record has a doubt", "r²SCAN+rVV10": -0.42, "rev-vdW-DF2": -0.41, "RPBE-D3": -0.43, "HSE06-D3": -0.52, "ωB97M-V": -0.47}, {"member": "SiCl4", "note": "0.8 per nm²; no bond to the surface; counted from a metastable form of the clean slab; its class is unchecked against measurements", "r²SCAN+rVV10": -0.36, "rev-vdW-DF2": -0.34, "RPBE-D3": -0.35, "HSE06-D3": -0.46, "ωB97M-V": -0.42}], "agreement": {"margin": 0.05, "all methods": {"on_each_member's_sign": {"agree": 5, "disagree": 0}, "on_each_pair's_order": {"agree": 2, "disagree": 0, "too_close_to_tell": 8}}, "rev-vdW-DF2 against r²SCAN+rVV10": {"on_each_member's_sign": {"agree": 5, "disagree": 0}, "on_each_pair's_order": {"agree": 4, "disagree": 0, "too_close_to_tell": 6}, "mean_difference": 0.016, "mean_absolute_difference_as_percent_of_the_mean_size": 3.8, "mean_absolute_difference_in_changes_between_members_as_percent_of_their_mean_size": 18.5}, "RPBE-D3 against r²SCAN+rVV10": {"on_each_member's_sign": {"agree": 5, "disagree": 0}, "on_each_pair's_order": {"agree": 4, "disagree": 0, "too_close_to_tell": 6}, "mean_difference": 0.006, "mean_absolute_difference_as_percent_of_the_mean_size": 3.4, "mean_absolute_difference_in_changes_between_members_as_percent_of_their_mean_size": 37.0}, "HSE06-D3 against r²SCAN+rVV10": {"on_each_member's_sign": {"agree": 5, "disagree": 0}, "on_each_pair's_order": {"agree": 3, "disagree": 0, "too_close_to_tell": 7}, "mean_difference": -0.076, "mean_absolute_difference_as_percent_of_the_mean_size": 18.3, "mean_absolute_difference_in_changes_between_members_as_percent_of_their_mean_size": 44.4}, "ωB97M-V against r²SCAN+rVV10": {"on_each_member's_sign": {"agree": 5, "disagree": 0}, "on_each_pair's_order": {"agree": 3, "disagree": 0, "too_close_to_tell": 7}, "mean_difference": -0.042, "mean_absolute_difference_as_percent_of_the_mean_size": 10.1, "mean_absolute_difference_in_changes_between_members_as_percent_of_their_mean_size": 33.3}}}]}